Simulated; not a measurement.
{"reaction": "Al(CH3)3 + CH3C(O)OH → Al(CH3C(O)O)(CH3)2 + CH4", "what": "Protolysis in the gas: the CH3C(O)O of CH3C(O)OH takes the place of CH3 on Al, and that leaves with its H.", "abbreviations": {"CH3C(O)O": "acetate"}, "about": "One reaction of two uncharged molecules in the gas. The first is a precursor for atomic layer or chemical vapour deposition, a fragment of one or the product of its earlier exchanges, and the other a co-reactant, etchant, by-product or radical that it may meet. Such reactions run where doses overlap, and are only analogues of those on a surface. The reaction was listed by rule, so the same pair may react faster in another way, and its molecules may never have been made. Each is taken as a monomer, though some, such as BH3 and many of Al's, dimerise. Formulas show which atoms are joined, and no multiple bonds.", "method": {"program": "PySCF 2.15.1, in Gaussian basis sets with density fitting. Elements beyond Kr have scalar-relativistic core potentials, and lighter ones no relativity.", "search": "The learned potential OrbMol-v2 searched each molecule's shapes, conformers and spins. It sought the path from random guesses with the bonds half made, and by drawing the free molecules together, and followed each saddle down on both sides. Isomers of one complex are taken to interconvert freely.", "structures": "The lowest few forms of each molecule and the lowest path's saddles were relaxed in ωB97X-D3(BJ), in def2-TZVP with def2-SVP on C and H. So were that path's intermediates, and the reactants' complex and the deepest one where the potential binds them by over 34 kJ/mol, in one whole spin. That functional also gave the harmonic vibrations (by finite differences), the dipoles, the Mayer bond orders and the Hirshfeld charges, whose free atoms are spherical, spin-restricted Hartree–Fock ones.", "energies": "Single points on those structures in def2-TZVPD, with no counterpoise correction. ωB97M-V is the main method, and each molecule has the spin that is lowest in it. Open shells are unrestricted, and so is a singlet saddle, pair's complex or molecule with a partly filled d shell, where ωB97X-D3(BJ) finds that lower. Those states were tested for stability only in that functional, from which the others start. The d⁰ molecules of Cr, Ru and Os were tested too, unless a doubt says otherwise, but are taken as open shells only where all four functionals prefer that by 8 kJ/mol or more, since exact exchange favours it. Other singlet molecules are restricted and untested. r²SCAN has no exact exchange, and usually puts barriers too low. Spin–orbit coupling is left out, but for the levels of free O, OH and halogen atoms, which are from separate first-order PBE0 runs in our DFT code.", "CCSD(T)": "On restricted Hartree–Fock orbitals with a frozen core, in def2-TZVPP, plus MP2's change on going to def2-QZVPP. It isn't extrapolated to a complete basis. Transition metals' outer s and p shells, and the d shells of Ga to Br and In to I, are correlated in these valence bases with no counterpoise correction, which overbinds their saddles and complexes (by up to 26 kJ/mol, or 39%, in a few tests in MP2).", "thermal_terms": "Ideal gases at 1 bar, of rigid rotors with unscaled harmonic vibrations, each in one conformer. The entropy of modes under about 100 cm⁻¹ is damped by Grimme's formula. All the methods share these terms.", "rates": "Transition-state theory from the free reactants over each saddle, with Eckart's tunnelling. That is in series with their meeting, as hard spheres 5 Å across, and with the products' parting, by detailed balance with such a meeting (or for a single product, with its falling apart at kT/h). They're forward rates, in the limit of high pressure, with any complex in a steady state. An error of 10 kJ/mol changes one eightfold at 300 °C. The shared entropies' error can be tenfold too, and isn't in the spread."}, "known_errors": ["Against measurements on small molecules, ωB97M-V missed three of our five marks. Its reaction enthalpies are off by 7 kJ/mol on average (8%) in 27 cases with no transition metal, which passed, and by 20 (24%) in 14 with one, which missed. Its 16 rates of abstraction are off threefold on average, which passed. Its 12 other rates are off twentyfold, and their changes between like cases by 106%, which missed. The worst are its only two of transition metals: Ti(NMe2)4 with NH3 is ten million times too slow, for no known reason, and Fe(CO)4 with H2, which changes spin, 20,000 times too fast. Its 20 activation energies are off by 7 kJ/mol (42%), which missed. In that order CCSD(T), which lacks that Ti case, is off by 6%, 16%, elevenfold, eightfold and 21%. Four more cases have no calculated rate. Nearly all the rates are of silanes and germanes, and none is of Mo, W, Ru, Rh or Ir, nor of an exchange between centres, a silylation, an addition to an oxo or a transfer of O.", "In 47 random cases with a rate, most of them small, a separate search from other random starts gave one over ten times higher in 1 (2%), by 300,000 times, and over ten times lower in 2.", "DFT refines only the potential's lowest saddle for a stage, unless that fails. "], "molecules": {"Al(CH3)3": {"spin": "singlet", "reacting_bonds": ["Al–C 1.96 Å, order 1.05"], "dipole_D": 0.01, "symmetry_number": 6}, "CH3C(O)OH": {"spin": "singlet", "reacting_bonds": ["H–O 0.97 Å, order 0.95"], "dipole_D": 1.77, "symmetry_number": 1}, "Al(CH3C(O)O)(CH3)2": {"spin": "singlet", "reacting_bonds": ["Al–O 1.92 Å, order 0.60; summed over that group's 2 donor atoms, 1.21"], "charges_e": ["Al +0.55"], "dipole_D": 2.22, "symmetry_number": 2}, "CH4": {"spin": "singlet", "reacting_bonds": ["H–C 1.10 Å, order 1.00"], "dipole_D": 0.0, "symmetry_number": 12}}, "reaction_enthalpy_at_298_K_kJ_mol": {"ωB97M-V": -221.8, "PW6B95-D3(BJ)": -225.6, "PBE0-D3(BJ)": -215.9, "r²SCAN-D4": -227.5, "CCSD(T)": -225.1, "range": "11.6 kJ/mol, 5% of their mean size", "signs": "agree"}, "of_which_zero_point_kJ_mol": 1.8, "reaction_entropy_at_298_K_J_mol_K": -47.9, "ωB97M-V_reaction_free_energy_at_1_bar_kJ_mol": {"100 °C": -204.1, "200 °C": -199.5, "300 °C": -195.0, "400 °C": -190.3}, "paths": [{"whole_spin": "singlet", "tries": 64, "path": "The lowest found. A lower one may exist.", "stages": [{"no_barrier": "On the potential the free reactants can fall together into the products' complex with no barrier. ωB97X-D3(BJ) single points at 21 places on that approach, from +3 to -235 kJ/mol over those molecules in their lowest spins, show none over 4 kJ/mol, though one between two of them wouldn't show, and that functional and basis tend to bind more than ωB97M-V does."}], "lowest_complexes_found": [{"what": "the reactants' complex", "enthalpy_over_the_free_reactants_at_298_K_kJ_mol": {"ωB97M-V": -90.0, "PW6B95-D3(BJ)": -87.4, "PBE0-D3(BJ)": -91.6, "r²SCAN-D4": -97.3, "range": "9.9 kJ/mol, 11% of their mean size", "signs": "agree"}, "entropy_at_298_K_J_mol_K": -166.4, "parting": ["Al–C 2.01 Å, order 0.89", "H–O 1.00 Å, order 0.87"], "forming": ["Al–O 1.98 Å, order 0.47", "H–C 1.93 Å, order 0.14"], "charge_on_the_first_reactants_atoms_e": -0.24}]}], "rates": {"no_saddle": "The methods enter only by the reaction's free energy, so their agreement says nothing of the rate's error.", "°C": [100, 200, 300, 400], "log10_rate_constant_cm3_per_molecule_and_s": {"hard spheres": [-9.4, -9.4, -9.3, -9.3]}, "ωB97M-V_log10_chance_per_collision": [0.0, 0.0, 0.0, 0.0], "ωB97M-V_limited_at_300_°C_by": "the reactants' meeting, so this is only a ceiling, and the need to line up can make the real rate far lower"}, "run_times": ["search over shapes, conformers and spins, with the learned potential OrbMol-v2, 4 runs (5 to 16 atoms): 9 to 50 s each on 4 vCPUs (AMD EPYC, Intel Xeon).", "ωB97X-D3(BJ) relaxations and vibrations, and single points in four functionals, in PySCF, 3 runs (5 to 13 atoms): 15 to 320 s each on 4 vCPUs (AMD EPYC).", "ωB97X-D3(BJ) relaxations and vibrations, and single points in four functionals, in PySCF (16 atoms): 766 s on 8 vCPUs (Intel Xeon).", "search for a reaction's path, with the learned potential OrbMol-v2 (21 atoms): 632 s on 16 vCPUs (AMD EPYC).", "ωB97X-D3(BJ) single points along a path, in PySCF (21 atoms): 596 s on 8 vCPUs (AMD EPYC).", "ωB97X-D3(BJ) relaxation of a complex, its vibrations, and single points in four functionals, in PySCF (21 atoms): 1,341 s on 8 vCPUs (Intel Xeon).", "CCSD(T) in a triple-zeta basis, and MP2 in that and a quadruple-zeta one, in PySCF, 2 runs (8 to 13 atoms): 94 to 398 s each on 8 vCPUs (AMD EPYC).", "CCSD(T) in a triple-zeta basis, and MP2 in that and a quadruple-zeta one, in PySCF (16 atoms): 1,640 s on 16 vCPUs (AMD EPYC).", "CCSD(T) in a triple-zeta basis, and MP2 in that and a quadruple-zeta one, in PySCF (5 atoms): 7 s on 4 vCPUs (AMD EPYC)."]}